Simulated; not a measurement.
{"material": "I4₁/amd BaCu₂O₂(100) on Pnna BiTaO₄(010)", "family": "junctions of semiconductors and insulators", "design": {"substrate": "BiTaO4", "film": "BaCu2O2", "fit": 1}, "method": "One abrupt interface between two stoichiometric slabs in vacuum, at 0 K, with the film strained to the substrate. Indices are on the axes of each space group's standard setting. Each crystal was relaxed beforehand in r²SCAN+rVV10 in VASP. The learned potential PET-MAD ranked its faces and endings, and with D3 chose the arrangement, and but for magnetic metals and some other magnets set the film's thinning and inner displacements and each slab's far face, which DFT holds as they are. r²SCAN+rVV10 in our DFT code (PAW, 480 eV, dipole correction) relaxed up to 6 Å on each side of the interface, and the same atoms of each slab alone, for up to three pairs of endings. The values are those of the pair with the highest work of separation less the cost of its two cuts, which is the potential's less what the bare slabs gain in DFT. Band edges are those of the unstrained bulk crystals in HSE06, plus any spin–orbit shift from r²SCAN in VASP, lined up by the atoms' potentials in each slab's middle, and followed to the interface along any field there.", "check_against_measurements": {"summary": "The valence offsets were compared with published measurements on 103 pairs, whatever face was measured, and the conduction offsets on 40, many of them derived from measured gaps. They were 0.91 and 0.93 eV off (root mean square). Half of the valence offsets were within 0.38 eV, but 19 missed by over 1 eV, and the worst by 3.9 eV. Sorted afterwards, those with a face that is said to be made neutral by a partly filled plane, or with a warning of a field, did no better than predicting no change, and those with a gap of over 6 eV were about 1.2 eV off. The work and the dipole are unchecked. About a fifth of the library was added after this comparison: most of its magnets, ordered alloys and semimetals, every crystal of over 24 atoms, and those with Pr, Nd or a noble gas.", "properties": {"valence offset": {"bar": "missed, with a mean error in a change of 0.92 eV, against a bar of 0.35 and 1.76 for predicting no change", "least_change_taken_as_resolved": "0.95 eV"}, "conduction offset": {"bar": "missed, with a mean error in a change of 0.70 eV, against a bar of 0.35 and 1.42 for predicting no change", "least_change_taken_as_resolved": "0.95 eV"}}}, "known_limit": "Our DFT code often warns that a k-mesh, which is shifted off Γ, lacks the crystal's symmetry. For 107 bulk crystals with that warning, the HSE06 gaps were within 0.1 eV of VASP's. Its effect on the slabs is untested.", "warnings": ["Nothing tests how far the two crystals would react in time, or whether this interface could be grown. Other faces, endings or oxygen contents can give very different values."], "caution": "Some of these results are doubtful; see the notes after them.", "substrate": {"formula": "BiTaO4", "space_group": "Pnna", "lattice_lengths_A": [5.634, 11.756, 4.963], "face": "(010)", "cells_in_the_ending": 1, "outer_planes_before_relaxing": "Bi, O₂ at 1.1 Å, O₂ at 2.3 Å, Ta₂ at 2.9 Å (the cut goes through a plane of Bi₂, and leaves it partly filled, with Bi)", "on_the_relaxed_bare_face": "each element's outermost atom lies at a depth of 0.0 Å for Bi, 0.4 Å for O and 2.2 Å for Ta", "hse06_gap_eV": 4.21, "r2scan_rvv10_gap_without_spin_orbit_coupling_eV": 3.47, "spin_orbit_coupling_included": true, "bare_ionisation_energy_eV": 5.96, "bare_electron_affinity_eV": 1.75}, "film": {"formula": "BaCu2O2", "space_group": "I4_1/amd", "lattice_lengths_A": [5.693, 5.693, 10.027], "face": "(100)", "cells_in_the_ending": 1, "outer_planes_before_relaxing": "Cu, Ba₂Cu₂O₄ at 1.4 Å, Cu₂ at 2.8 Å (the cut goes through a plane of Cu₂, and leaves it partly filled, with Cu)", "on_the_relaxed_bare_face": "each element's outermost atom lies at a depth of 0.0 Å for Cu, 0.3 Å for O and 0.3 Å for Ba", "note": "The lattice lengths are the unstrained crystal's, and the bare levels the strained film's.", "hse06_gap_eV": 2.58, "r2scan_rvv10_gap_without_spin_orbit_coupling_eV": 1.58, "spin_orbit_coupling_included": true, "bare_ionisation_energy_eV": 4.39, "bare_electron_affinity_eV": 1.8}, "fit": "1 cell of BaCu₂O₂(100) on 2 of BiTaO₄(010), with [010] along [100], in 55.9 Å² and 166 atoms; the film is strained by −1.0% and −1.0% in the plane and +1.4% along its normal", "values": {"valence_offset_eV": 1.49, "conduction_offset_eV": -0.14, "work_of_separation_J_per_m2": 0.97, "shortest_distance_across_A": 1.87, "interface_dipole_eV": -0.08, "alignment": "between types I and II, as the two conduction edges are nearly level"}, "standard_errors": {}, "definitions": {"valence_offset_eV": "The film's valence edge less the substrate's.", "conduction_offset_eV": "The film's conduction edge less the substrate's.", "work_of_separation_J_per_m2": "The energy to part the interface into two relaxed slabs, with the film still strained.", "shortest_distance_across_A": "The shortest distance between an atom of the substrate and one of the film.", "interface_dipole_eV": "How far joining raises the film's levels against the substrate's, from where a common vacuum level puts them."}, "search": ["the learned potential PET-MAD, with D3's dispersion, relaxed 32 placings, and has a work of separation of 1.01 J/m² for this one", "BiTaO₄ ends, before relaxing and in one cell of its face, in Bi, O₂ at 1.1 Å, O₂ at 2.3 Å, Ta₂ at 2.9 Å (the cut goes through a plane of Bi₂, and leaves it partly filled, with Bi)", "BaCu₂O₂ ends, before relaxing and in one cell of its face, in Cu, Ba₂Cu₂O₄ at 1.4 Å, Cu₂ at 2.8 Å (the cut goes through a plane of Cu₂, and leaves it partly filled, with Cu)"], "other_endings": [], "bonding": "shortest distance across 1.87 Å (Cu–O, the film's atom first); contacts within 1.17 times their covalent radii and 0.7 Å of both atoms' shortest: Cu–O 1.8 per nm² at 1.87 Å, O–Bi 3.6 per nm² at 2.30–2.43 Å, Ba–O 3.6 per nm² at 2.59–3.15 Å", "structure": {"cell_A": [[0.0, 5.634, 0.0], [-9.926, 0.0, 0.0], [0.0, 0.0, 56.0]], "symbols": "Bi O O O O Ta Ta O O O O Bi Bi O O O O Ta Ta O O O O Bi Bi O O O O Ta Ta O O O O Bi Bi O O O O Ta Ta O O O O Bi Bi O O O O Ta Ta O O O O Bi Bi O O O O Ta Ta O O O O Bi Bi O O O O Ta Ta O O O O Bi Bi O O O O Ta Ta O O O O Bi Cu Ba Ba Cu Cu O O O O Cu Cu Ba Ba Cu Cu O O O O Cu Cu Ba Ba Cu Cu O O O O Cu Cu Ba Ba Cu Cu O O O O Cu Cu Ba Ba Cu Cu O O O O Cu Cu Ba Ba Cu Cu O O O O Cu Cu Ba Ba Cu Cu O O O O Cu", "substrate_atoms": 96, "positions_from_the_learned_potential_A": [[-1.39, 4.12, 6.78], [-4.66, 5.0, 7.5], [-0.61, 2.3, 7.36], [-2.52, 0.7, 8.61], [-2.39, 3.68, 8.59], [-1.25, 1.94, 9.16], [-3.83, 4.87, 9.25], [-4.99, 0.69, 9.93], [-9.87, 3.45, 9.88], [-2.94, 5.13, 11.03], [-2.09, 2.34, 10.93], [-1.36, 4.23, 12.13], [-3.6, 1.41, 12.13], [-2.04, 0.49, 13.27], [-2.92, 3.31, 13.27], [-0.04, 4.84, 14.42], [-4.93, 2.02, 14.42], [-3.72, 3.58, 15.07], [-1.24, 0.76, 15.07], [-2.45, 4.84, 15.71], [-2.52, 2.02, 15.71], [-0.44, 0.49, 16.86], [-4.52, 3.31, 16.86], [-1.12, 4.23, 18.01], [-3.84, 1.41, 18.01], [-4.52, 5.14, 19.15], [-0.44, 2.33, 19.15], [-2.52, 0.79, 20.3], [-2.45, 3.61, 20.3], [-1.24, 2.05, 20.94], [-3.72, 4.87, 20.94], [-4.93, 0.79, 21.59], [-0.04, 3.61, 21.59], [-2.92, 5.14, 22.74], [-2.04, 2.33, 22.74], [-1.36, 4.23, 23.88], [-3.6, 1.41, 23.88], [-1.96, 0.54, 24.95], [-2.98, 3.37, 25.04], [-0.22, 4.6, 26.24], [-4.81, 1.84, 26.24], [-3.75, 3.56, 26.86], [-1.21, 0.66, 26.76], [-2.75, 5.06, 27.36], [-2.37, 2.1, 27.31], [-0.64, 0.39, 28.62], [-4.27, 3.12, 28.72], [-3.42, 1.23, 29.21], [-6.35, 4.12, 6.78], [-9.62, 5.0, 7.5], [-5.57, 2.3, 7.36], [-7.48, 0.7, 8.61], [-7.35, 3.68, 8.59], [-6.22, 1.94, 9.16], [-8.79, 4.87, 9.25], [-0.02, 0.69, 9.93], [-4.91, 3.45, 9.88], [-7.91, 5.13, 11.03], [-7.05, 2.34, 10.93], [-6.32, 4.23, 12.13], [-8.57, 1.41, 12.13], [-7.01, 0.49, 13.27], [-7.88, 3.31, 13.27], [-5.0, 4.84, 14.42], [-9.89, 2.02, 14.42], [-8.69, 3.58, 15.07], [-6.2, 0.76, 15.07], [-7.41, 4.84, 15.71], [-7.48, 2.02, 15.71], [-5.4, 0.49, 16.86], [-9.49, 3.31, 16.86], [-6.08, 4.23, 18.01], [-8.8, 1.41, 18.01], [-9.49, 5.14, 19.15], [-5.4, 2.33, 19.15], [-7.48, 0.79, 20.3], [-7.41, 3.61, 20.3], [-6.2, 2.05, 20.94], [-8.69, 4.87, 20.94], [-9.89, 0.79, 21.59], [-5.0, 3.61, 21.59], [-7.88, 5.14, 22.74], [-7.01, 2.33, 22.74], [-6.32, 4.23, 23.88], [-8.57, 1.41, 23.88], [-6.98, 0.51, 25.04], [-7.89, 3.34, 25.09], [-5.26, 4.58, 26.27], [-9.72, 1.84, 26.31], [-8.68, 3.54, 26.86], [-6.12, 0.66, 26.88], [-7.72, 5.04, 27.51], [-7.34, 2.06, 27.46], [-5.34, 0.41, 28.68], [-9.32, 3.14, 28.77], [-8.7, 1.05, 29.11], [-9.08, 4.16, 49.22], [-7.24, 1.34, 48.88], [-4.6, 4.16, 48.87], [-1.03, 5.57, 48.8], [-1.03, 2.73, 48.8], [-7.24, 4.15, 48.86], [-4.77, 1.32, 48.71], [-9.82, 1.33, 48.64], [-2.14, 4.15, 48.65], [-3.62, 1.34, 47.33], [-7.97, 4.15, 47.1], [-2.17, 4.16, 45.93], [-9.64, 1.33, 45.92], [-5.91, 2.75, 45.99], [-5.92, 5.55, 45.99], [-2.36, 1.37, 45.98], [-9.41, 4.12, 45.92], [-4.74, 4.15, 45.96], [-7.07, 1.34, 46.0], [-8.34, 4.16, 44.48], [-3.38, 1.34, 44.47], [-7.1, 1.36, 43.03], [-4.62, 4.15, 43.03], [-0.9, 5.56, 43.03], [-0.89, 2.75, 43.03], [-7.23, 4.25, 43.03], [-4.49, 1.25, 43.03], [-9.67, 1.34, 43.03], [-2.04, 4.15, 43.03], [-3.37, 1.34, 41.59], [-8.34, 4.16, 41.59], [-2.14, 4.17, 40.15], [-9.58, 1.33, 40.15], [-5.86, 2.74, 40.15], [-5.85, 5.56, 40.15], [-2.26, 1.43, 40.15], [-9.45, 4.07, 40.15], [-4.71, 4.16, 40.15], [-7.01, 1.33, 40.15], [-8.34, 4.16, 38.71], [-3.38, 1.34, 38.7], [-7.1, 1.36, 37.26], [-4.62, 4.15, 37.26], [-0.9, 5.56, 37.26], [-0.89, 2.75, 37.26], [-7.23, 4.25, 37.26], [-4.49, 1.25, 37.26], [-9.67, 1.34, 37.26], [-2.04, 4.15, 37.26], [-3.43, 1.32, 35.78], [-8.35, 4.18, 35.83], [-2.21, 4.17, 34.27], [-9.67, 1.34, 34.35], [-5.86, 2.76, 34.47], [-5.87, 5.56, 34.48], [-2.34, 1.35, 34.31], [-9.48, 4.12, 34.4], [-4.73, 4.16, 34.51], [-7.02, 1.34, 34.47], [-8.36, 4.17, 32.96], [-3.37, 1.39, 32.81], [-6.89, 1.32, 31.85], [-4.55, 4.19, 31.01], [-0.84, 5.51, 31.44], [-0.83, 2.76, 31.45], [-7.2, 4.22, 31.55], [-4.41, 1.47, 31.31], [-9.6, 1.31, 31.45], [-2.02, 4.13, 31.64], [-8.44, 3.87, 30.23]], "relaxed_positions_A": [[-1.39, 4.12, 6.78], [-4.66, 5.0, 7.5], [-0.61, 2.3, 7.36], [-2.52, 0.7, 8.61], [-2.39, 3.68, 8.59], [-1.25, 1.94, 9.16], [-3.83, 4.87, 9.25], [-4.99, 0.69, 9.93], [-9.87, 3.45, 9.88], [-2.94, 5.13, 11.03], [-2.09, 2.34, 10.93], [-1.36, 4.23, 12.13], [-3.6, 1.41, 12.13], [-2.04, 0.49, 13.27], [-2.92, 3.31, 13.27], [-0.04, 4.84, 14.42], [-4.93, 2.02, 14.42], [-3.72, 3.58, 15.07], [-1.24, 0.76, 15.07], [-2.45, 4.84, 15.71], [-2.52, 2.02, 15.71], [-0.44, 0.49, 16.86], [-4.52, 3.31, 16.86], [-1.12, 4.23, 18.01], [-3.84, 1.41, 18.01], [-4.52, 5.14, 19.15], [-0.44, 2.33, 19.15], [-2.52, 0.79, 20.3], [-2.45, 3.61, 20.3], [-1.24, 2.05, 20.94], [-3.72, 4.87, 20.94], [-4.93, 0.79, 21.59], [-0.04, 3.61, 21.59], [-2.92, 5.14, 22.74], [-2.04, 2.33, 22.74], [-1.36, 4.23, 23.88], [-3.6, 1.41, 23.88], [-1.96, 0.53, 24.93], [-2.98, 3.36, 25.03], [-0.22, 4.59, 26.21], [-4.82, 1.83, 26.23], [-3.75, 3.54, 26.86], [-1.21, 0.64, 26.76], [-2.75, 5.04, 27.35], [-2.38, 2.08, 27.3], [-0.62, 0.38, 28.6], [-4.26, 3.11, 28.73], [-3.44, 1.22, 29.23], [-6.35, 4.12, 6.78], [-9.62, 5.0, 7.5], [-5.57, 2.3, 7.36], [-7.48, 0.7, 8.61], [-7.35, 3.68, 8.59], [-6.22, 1.94, 9.16], [-8.79, 4.87, 9.25], [-0.02, 0.69, 9.93], [-4.91, 3.45, 9.88], [-7.91, 5.13, 11.03], [-7.05, 2.34, 10.93], [-6.32, 4.23, 12.13], [-8.57, 1.41, 12.13], [-7.01, 0.49, 13.27], [-7.88, 3.31, 13.27], [-5.0, 4.84, 14.42], [-9.89, 2.02, 14.42], [-8.69, 3.58, 15.07], [-6.2, 0.76, 15.07], [-7.41, 4.84, 15.71], [-7.48, 2.02, 15.71], [-5.4, 0.49, 16.86], [-9.49, 3.31, 16.86], [-6.08, 4.23, 18.01], [-8.8, 1.41, 18.01], [-9.49, 5.14, 19.15], [-5.4, 2.33, 19.15], [-7.48, 0.79, 20.3], [-7.41, 3.61, 20.3], [-6.2, 2.05, 20.94], [-8.69, 4.87, 20.94], [-9.89, 0.79, 21.59], [-5.0, 3.61, 21.59], [-7.88, 5.14, 22.74], [-7.01, 2.33, 22.74], [-6.32, 4.23, 23.88], [-8.57, 1.41, 23.88], [-6.98, 0.5, 25.02], [-7.89, 3.33, 25.07], [-5.26, 4.56, 26.25], [-9.74, 1.83, 26.28], [-8.68, 3.52, 26.86], [-6.12, 0.64, 26.88], [-7.71, 5.02, 27.49], [-7.35, 2.04, 27.43], [-5.34, 0.41, 28.67], [-9.32, 3.13, 28.75], [-8.72, 1.05, 29.15], [-9.08, 4.15, 49.23], [-7.24, 1.33, 48.88], [-4.61, 4.15, 48.87], [-1.03, 5.57, 48.81], [-1.03, 2.73, 48.81], [-7.24, 4.15, 48.86], [-4.77, 1.31, 48.72], [-9.83, 1.33, 48.64], [-2.14, 4.15, 48.65], [-3.62, 1.34, 47.33], [-7.97, 4.14, 47.11], [-2.17, 4.16, 45.93], [-9.65, 1.32, 45.93], [-5.91, 2.74, 45.99], [-5.92, 5.55, 45.99], [-2.36, 1.37, 45.99], [-9.42, 4.12, 45.92], [-4.74, 4.15, 45.96], [-7.08, 1.33, 46.0], [-8.34, 4.16, 44.48], [-3.38, 1.34, 44.48], [-7.1, 1.35, 43.04], [-4.62, 4.14, 43.04], [-0.9, 5.56, 43.04], [-0.89, 2.74, 43.04], [-7.23, 4.24, 43.04], [-4.49, 1.25, 43.04], [-9.67, 1.34, 43.04], [-2.05, 4.14, 43.04], [-3.38, 1.34, 41.6], [-8.34, 4.16, 41.59], [-2.14, 4.17, 40.15], [-9.58, 1.33, 40.15], [-5.86, 2.74, 40.15], [-5.86, 5.56, 40.15], [-2.27, 1.42, 40.15], [-9.46, 4.06, 40.15], [-4.71, 4.15, 40.15], [-7.01, 1.33, 40.15], [-8.34, 4.16, 38.71], [-3.38, 1.34, 38.71], [-7.1, 1.35, 37.27], [-4.62, 4.14, 37.27], [-0.9, 5.56, 37.27], [-0.89, 2.74, 37.27], [-7.23, 4.24, 37.27], [-4.49, 1.25, 37.27], [-9.67, 1.34, 37.27], [-2.05, 4.14, 37.27], [-3.44, 1.31, 35.78], [-8.35, 4.17, 35.84], [-2.2, 4.16, 34.31], [-9.68, 1.33, 34.41], [-5.87, 2.76, 34.46], [-5.87, 5.55, 34.47], [-2.35, 1.34, 34.32], [-9.47, 4.12, 34.4], [-4.74, 4.15, 34.42], [-7.03, 1.34, 34.5], [-8.35, 4.16, 32.96], [-3.38, 1.38, 32.81], [-6.9, 1.32, 31.88], [-4.55, 4.17, 31.07], [-0.83, 5.49, 31.45], [-0.84, 2.74, 31.44], [-7.2, 4.22, 31.54], [-4.42, 1.45, 31.31], [-9.6, 1.3, 31.4], [-2.01, 4.12, 31.65], [-8.43, 3.85, 30.23]], "largest_force_eV_per_A": 0.037}, "notes_on_the_results": {"warnings": ["BiTaO₄'s bare levels, and so the dipole, are those of its partly filled plane, and may be far from a real surface's. So may the line-up, where the crystals hardly bond.", "BaCu₂O₂'s bare levels, and so the dipole, are those of its partly filled plane, and may be far from a real surface's. So may the line-up, where the crystals hardly bond.", "Alone, the slab of BaCu₂O₂ has rearranged, moving an atom of Cu by 1.3 Å. Its bare levels are that slab's, and the work is measured against it."]}, "run_times": ["structure search with the learned potential PET-MAD and D3 (166 atoms): 378 s on 16 vCPUs (Intel Xeon).", "r²SCAN+rVV10 potentials and edges of a bulk crystal in our DFT code, 2 runs (10 to 24 atoms): 6 s each on 16 vCPUs (AMD EPYC).", "HSE06 band edges of a bulk crystal in our DFT code (24 atoms): 16 s on 60 vCPUs (AMD EPYC).", "HSE06 band edges of a bulk crystal in our DFT code (10 atoms): 7 s on 16 vCPUs (AMD EPYC).", "r²SCAN+rVV10 relaxation of a slab in our DFT code, 3 runs (70 to 166 atoms): 150 to 1,732 s each on 16 vCPUs (Intel Xeon).", "r²SCAN+rVV10 single point of a slab in our DFT code, 3 runs (70 to 166 atoms): 26 to 414 s each on 16 vCPUs (AMD EPYC, Intel Xeon)."]}